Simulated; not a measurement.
{"subject": "Diffusion of S in place of Si, with one Si vacancy, along the coincidence interface of C54 TiSi2(001) with bcc Ta(110)", "series": ["Vacancies, alone or with a guest, diffusing along the coincidence interface of C54 TiSi2(001) with bcc Ta(110), in which the moving element changes", "Diffusion of S in place of Si, with one Si vacancy, along interfaces of TiSi2 (C54), in which the liner or cap changes"], "method": "Plane-wave PAW r²SCAN, at a cutoff of 360 eV, with no spin–orbit coupling, zero-point energy, tunnelling or entropy. The periodic cell has 168 sites and one defect, 8.2 Å from its images. Its size is fixed, as are the atoms at its second interface, 13.0 Å away through the TiSi2 and 9.3 Å on the other side. The perfect crystal's cell has 96 sites, and meshes that are about as dense. A learned potential proposed the defect's forms and the hops between them, some of several atoms at once, from 4.5 Å into the TiSi2, where heights are negative, to 1.0 Å beyond the interface. The guest wasn't tried on the sites of the Ta or inside that, where it may lie lower. An optimiser of ours then relaxed on r²SCAN's forces the forms that might be lowest, and the forms and saddles of the lowest routes, aiming at 0.03 eV/Å, on 3 k-points and with a Gaussian smearing of 0.25 eV. Those runs had no spin. It passed by those of the host's hops that the potential, corrected by the case's DFT results, put about 0.3 eV or more under their route's top. For some lesser hop it found only a path that stays under the route's top, and no saddle. Hops in which atoms pass from site to site in a ring round the cell, or that take an antisite about half its width from the rest of the defect, were left out. Each relaxed hop was traced from end to end, in steps that move no atom by more than about 1 Å, so a short one may have no points but its ends and its top. No frequencies were calculated. Each energy is a single point on 22 k-points, with a search for lower electronic states, extrapolated from a smearing of 0.15 eV. There the program solves a few k-points and interpolates to the rest, and the search's trials take a coarser mesh. The other methods are such single points on r²SCAN's deciding structures, on 22 k-points, scaled to their own volume of TiSi2: PBEsol (330 eV, lengths × 0.996) and RPBE (330 eV, lengths × 1.0114). Lengths, charges and moments are r²SCAN's. A route is a chain of hops that carries S on without end, at least partly along the named direction, and its migration barrier is its highest point over that defect's lowest form. A guest and its vacancy or extra atom travel together, within about half the cell's width, so routes on which they part are left out. Of the host's atoms only Si was sent from site to site, so forms and routes with antisites weren't sought, though any that turned up count. They could raise or lower the barrier. Each migration barrier counts from the lowest state in its own cell, so where the interface binds the mover it can have a higher one than the crystal and still carry more.", "known_errors": "In random cases without a gap, a second search, twice as hard and on another potential, changed the easiest direction's value by 0.03 eV on average (2% of the mean value), and by over 0.1 eV in 4 of 32, and the other direction's by 0.02 eV on average (1% of the mean value), and by over 0.1 eV in 3 of 32. In tests, mostly of metals' grain boundaries, a new search in a cell of about twice the area changed the easiest direction's value by 0.15 eV on average (8% of the mean value), and by over 0.1 eV in 7 of 12, and the other direction's by 0.13 eV on average (6% of the mean value), and by over 0.1 eV in 3 of 11. One ordered boundary or interface at 0 K isn't a real one, which is more disordered and has many routes. ", "lab_check": "This sort missed its lab check, of activation energies along wires' interfaces. Differences between liners or caps were off by 0.39 eV, or 128% of their measured size. Real liners and caps are often amorphous, and ours are crystals.", "clean_interface": {"method": "r²SCAN", "surface_cells_of_wire_and_partner": [6, 15], "angle_between_their_shortest_lattice_vectors_deg": 10.7, "wire_strain_percent": 0, "partner_principal_strains_percent": [1.6, 0.2], "wire_thickness_A": 13.0, "partner_thickness_A": 9.3, "wire_atoms_in_a_full_layer": 18, "wire_atoms_added_at_the_interface": 0, "wires_outer_layers": [{"atoms": 18, "spacing_from_the_partners_first_layer_A": 2.25}], "pairs_across_the_interface": {"Si-Ta": {"shortest_A": 2.52, "within_3.37_A": {"pairs_per_nm2": 28.8, "mean_A": 2.77}}, "Ti-Ta": {"shortest_A": 2.63, "within_3.96_A": {"pairs_per_nm2": 22.9, "mean_A": 3.26}}}, "work_of_separation_J_m2": 3.99, "work_of_adhesion_against_a_perfect_face_J_m2": 3.99, "work_of_parting_one_layer_within_the_wire_J_m2": 2.99, "found_by": "learned potentials' searches over translations and the number of the wire's formula units, with the lowest forms relaxed in r²SCAN. The orientation and termination were chosen, and the interface was kept sharp."}, "in_the_perfect_crystal": [{"defect": "S in place of Si, with one Si vacancy", "searched": {"PET-MAD": {"starts": 48, "forms": 20, "paths": 64}, "r²SCAN": {"forms": 6, "paths": 5, "further_tops_looked_at": 1}}, "forms": [{"form": "A", "S": {"neighbours_A": {"Ti": [2.46, 2.48, 2.57, 2.7, 2.75], "Si": [2.64, 2.71, 2.86, 2.94]}, "next_atom_beyond_those_A": 3.18, "Voronoi_volume_A3": 15.5, "from_the_nearest_Si_site_A": 0.05, "Bader_charge_e": -1.17}, "emptiest_Si_site_before_it_was_emptied": {"neighbours_A": {"Si": [2.52, 2.52, 2.67, 2.79, 2.79, 3.19, 3.19, 3.19, 3.19], "Ti": [2.55, 2.55, 2.74, 2.74, 2.78]}, "next_atom_beyond_those_A": 4.18, "Voronoi_volume_A3": 13.9}, "nearest_atom_to_that_site_now_A": 2.47, "S_to_that_A": 2.49, "over_the_lowest_form_eV": {"r²SCAN": 0.0}}, {"form": "B", "S": {"neighbours_A": {"Ti": [2.43, 2.5, 2.6, 2.65, 2.85], "Si": [2.55, 2.74, 2.83, 2.99]}, "next_atom_beyond_those_A": 3.14, "Voronoi_volume_A3": 15.2, "from_the_nearest_Si_site_A": 0.17, "Bader_charge_e": -1.19}, "emptiest_Si_site_before_it_was_emptied": {"neighbours_A": {"Si": [2.52, 2.52, 2.67, 2.79, 2.79, 3.19, 3.19, 3.19, 3.19], "Ti": [2.55, 2.55, 2.74, 2.74, 2.78]}, "next_atom_beyond_those_A": 4.18, "Voronoi_volume_A3": 13.9}, "nearest_atom_to_that_site_now_A": 2.5, "S_to_that_A": 2.62, "over_the_lowest_form_eV": {"r²SCAN": 0.19}}, {"form": "C", "S": {"neighbours_A": {"Ti": [2.51, 2.51, 2.6, 2.6, 2.85], "Si": [2.58, 2.58, 2.97, 2.97]}, "next_atom_beyond_those_A": 3.21, "Voronoi_volume_A3": 15.7, "from_the_nearest_Si_site_A": 0.16, "Bader_charge_e": -1.16}, "emptiest_Si_site_before_it_was_emptied": {"neighbours_A": {"Si": [2.52, 2.52, 2.67, 2.79, 2.79, 3.19, 3.19, 3.19, 3.19], "Ti": [2.55, 2.55, 2.74, 2.74, 2.78]}, "next_atom_beyond_those_A": 4.18, "Voronoi_volume_A3": 13.9}, "nearest_atom_to_that_site_now_A": 2.52, "S_to_that_A": 2.52, "over_the_lowest_form_eV": {"r²SCAN": 0.5}}, {"form": "D", "S": {"neighbours_A": {"Ti": [2.47, 2.48, 2.63, 2.67, 2.74], "Si": [2.62, 2.64, 2.76, 2.92, 2.93]}, "next_atom_beyond_those_A": 3.21, "Voronoi_volume_A3": 14.2, "from_the_nearest_Si_site_A": 0.04, "Bader_charge_e": -1.15}, "emptiest_Si_site_before_it_was_emptied": {"neighbours_A": {"Si": [2.52, 2.52, 2.67, 2.79, 2.79, 3.19, 3.19, 3.19, 3.19], "Ti": [2.55, 2.55, 2.74, 2.74, 2.78]}, "next_atom_beyond_those_A": 4.18, "Voronoi_volume_A3": 13.9}, "nearest_atom_to_that_site_now_A": 2.52, "S_to_that_A": 4.72, "over_the_lowest_form_eV": {"r²SCAN": 0.61}}], "main_hops": [{"hop": 1, "between_forms": ["B", "B"], "atoms_that_move_A": [["S", 2.46]], "S_at_the_top": {"neighbours_A": {"Si": [2.39, 2.58], "Ti": [2.44, 2.45, 2.47, 2.64]}, "next_atom_beyond_those_A": 3.27, "Voronoi_volume_A3": 16.6, "Bader_charge_e": -1.28}, "top_over_its_two_ends_eV": {"r²SCAN": [0.43, 0.43]}, "top_over_the_lowest_form_eV": {"r²SCAN": 0.62}}, {"hop": 2, "between_forms": ["one that isn't listed", "D"], "atoms_that_move_A": [["Si", 2.58]], "Si_at_the_top": {"neighbours_A": {"Si": [2.29, 2.44], "Ti": [2.51, 2.51, 2.6, 2.7]}, "next_atom_beyond_those_A": 3.21, "Voronoi_volume_A3": 16.7, "Bader_charge_e": -0.71}, "top_over_the_lowest_form_eV": {"r²SCAN": 0.89}}, {"hop": 3, "between_forms": ["C", "D"], "atoms_that_move_A": [["Si", 2.57]], "Si_at_the_top": {"neighbours_A": {"Si": [2.3, 2.37], "Ti": [2.5, 2.52, 2.54, 2.76]}, "next_atom_beyond_those_A": 3.09, "Voronoi_volume_A3": 16.8, "Bader_charge_e": -0.74}, "top_over_its_two_ends_eV": {"r²SCAN": [0.39, 0.29]}, "top_over_the_lowest_form_eV": {"r²SCAN": 0.89}}], "lowest_route_in_any_direction": {"hops_in_a_repeat": 18, "repeat_A": 4.78, "highest_hop": 3, "migration_barrier_eV": {"r²SCAN": 0.89, "PBEsol": 0.99, "RPBE": 0.89}}}], "at_the_interface": [{"defect": "S in place of Si, with one Si vacancy", "searched": {"PET-MAD": {"starts": 292, "forms": 243, "paths": 272}, "r²SCAN": {"forms": 47, "paths": 17, "further_tops_looked_at": 7}}, "forms": [{"form": "A", "S": {"height_A": -0.64, "neighbours_A": {"Ta": [2.48, 2.62, 2.63], "Ti": [2.54, 2.55, 2.56]}, "next_atom_beyond_those_A": 3.2, "Voronoi_volume_A3": 17.2, "from_the_nearest_Si_site_A": 0.6, "Bader_charge_e": -1.37}, "emptiest_Si_site_before_it_was_emptied": {"height_A": -1.55, "neighbours_A": {"Si": [2.34, 2.49, 2.51, 2.54, 2.9, 3.01], "Ti": [2.41, 2.69, 2.69, 2.98], "Ta": [2.52]}, "next_atom_beyond_those_A": 3.85, "Voronoi_volume_A3": 12.9}, "nearest_atom_to_that_site_now_A": 2.0, "S_to_that_A": 2.0, "over_the_lowest_form_eV": {"r²SCAN": 0.0}}, {"form": "B", "S": {"height_A": -1.35, "neighbours_A": {"Ti": [2.42, 2.45, 2.47, 2.52], "Ta": [2.48], "Si": [2.53]}, "next_atom_beyond_those_A": 2.94, "Voronoi_volume_A3": 14.9, "from_the_nearest_Si_site_A": 0.83, "Bader_charge_e": -1.38}, "emptiest_Si_site_before_it_was_emptied": {"height_A": -3.55, "neighbours_A": {"Si": [2.42, 2.59, 2.63, 2.83, 2.89, 3.16], "Ti": [2.45, 2.45, 2.67, 2.79, 2.84]}, "next_atom_beyond_those_A": 3.48, "Voronoi_volume_A3": 14.1}, "nearest_atom_to_that_site_now_A": 1.56, "S_to_that_A": 3.61, "host_atoms_well_off_their_sites": 1, "over_the_lowest_form_eV": {"r²SCAN": 0.82}}, {"form": "C", "S": {"height_A": -3.51, "neighbours_A": {"Ti": [2.31, 2.34, 2.49, 2.68, 2.85], "Si": [2.56, 2.82, 2.85, 2.86]}, "next_atom_beyond_those_A": 3.08, "Voronoi_volume_A3": 14.1, "from_the_nearest_Si_site_A": 0.16, "Bader_charge_e": -1.24}, "emptiest_Si_site_before_it_was_emptied": {"height_A": -1.34, "neighbours_A": {"Si": [2.47, 2.49, 3.0], "Ti": [2.52, 2.53, 2.73, 2.91, 3.09], "Ta": [2.72, 2.79]}, "next_atom_beyond_those_A": 3.41, "Voronoi_volume_A3": 15.1}, "nearest_atom_to_that_site_now_A": 2.22, "S_to_that_A": 4.23, "over_the_lowest_form_eV": {"r²SCAN": 1.61}}], "main_hops": [{"hop": 1, "between_forms": ["C", "B"], "atoms_that_move_A": [["S", 3.6], ["Si", 1.27]], "S_at_the_top": {"height_A": -2.31, "neighbours_A": {"Si": [2.14, 2.68], "Ti": [2.3, 2.5, 2.53, 2.54]}, "next_atom_beyond_those_A": 3.49, "Voronoi_volume_A3": 16.8, "Bader_charge_e": -1.51}, "top_over_its_two_ends_eV": {"r²SCAN": [1.25, 2.04]}, "top_over_the_lowest_form_eV": {"r²SCAN": 2.86}}], "lowest_route_along_[110]": {"hops_in_a_repeat": 17, "repeat_A": {"[110]": 7.12, "the normal to [110]": 4.13}, "highest_hop": 1, "migration_barrier_eV": {"r²SCAN": 2.86, "PBEsol": 2.84, "RPBE": 2.53}}, "lowest_route_along_the_normal_to_[110]": {"hops_in_a_repeat": 17, "repeat_A": {"[110]": 7.12, "the normal to [110]": 4.13}, "highest_hop": 1, "migration_barrier_eV": {"r²SCAN": 2.86, "PBEsol": 2.84, "RPBE": 2.53}}}], "result": {"in the perfect crystal": {"migration_barrier_eV": {"r²SCAN": 0.89, "PBEsol": 0.99, "RPBE": 0.89}}, "along [110]": {"migration_barrier_eV": {"r²SCAN": 2.86, "PBEsol": 2.84, "RPBE": 2.53}}, "along the normal to [110]": {"migration_barrier_eV": {"r²SCAN": 2.86, "PBEsol": 2.84, "RPBE": 2.53}}, "segregation_energy_eV_negative_if_bound": {"r²SCAN": -2.22, "PBEsol": -2.12, "RPBE": -1.95}, "easiest_top_over_the_lowest_state_in_the_perfect_crystal_eV": {"r²SCAN": 0.64, "PBEsol": 0.71, "RPBE": 0.58}, "easiest_direction_less_the_perfect_crystal_eV": {"r²SCAN": 1.97, "PBEsol": 1.85, "RPBE": 1.64}, "agreement": "The methods agree on the sign. In r²SCAN, PBEsol and RPBE the migration barrier is higher along the interface. They span 0.33 eV, or 17% of the largest.", "with_the_segregation_energy_counted": {"about": "That difference plus the segregation energy is the change in the activation energy of the flux that this defect carries, while it's dilute and in equilibrium with the perfect crystal. A strongly bound one soon fills its sites, and then gains less. Another defect may carry more.", "easiest_direction_less_the_perfect_crystal_eV": {"r²SCAN": -0.25, "PBEsol": -0.28, "RPBE": -0.3}, "agreement": "The methods agree on the sign. In r²SCAN, PBEsol and RPBE that flux has a lower activation energy along the interface. They span 0.05 eV, or 17% of the largest."}, "log10_rates": {"about": "The common logarithm of (kT/h) exp(−E/kT), per second, with that migration barrier as E. The prefactor is assumed, and entropies and correlation are left out, so it may be off by a few powers of ten. It's for a defect that is already there.", "at_100_C": {"easiest direction": {"r²SCAN": -25.7, "PBEsol": -25.5, "RPBE": -21.3, "spread": 4.4}, "perfect crystal": {"r²SCAN": 0.9, "PBEsol": -0.5, "RPBE": 0.9, "spread": 1.4}}, "at_400_C": {"easiest direction": {"r²SCAN": -8.3, "PBEsol": -8.1, "RPBE": -5.8, "spread": 2.5}, "perfect crystal": {"r²SCAN": 6.5, "PBEsol": 5.7, "RPBE": 6.5, "spread": 0.8}}}}, "structures": {"of": "S in place of Si, with one Si vacancy, at the interface, relaxed in r²SCAN", "cell_A": [[7.1153, 4.1324, 0.0], [-7.2, 12.3972, 0.0], [-0.6965, -0.1469, 22.2986]], "interface_at_z_A": 11.15, "symbols": "Ti Ti Ti Ti Ti Ti Ta Ta Ta Ta Ta Ta Ta Ta Ta Ta Ta Ta Ta Ta Ta Si Si Si Si Si Si Si Si Si Si Si Si Ti Ti Ti Ti Ti Ti Ti Ti Ti Ti Ti Ti Ti Ti Ti Ti Ti Ti Ti Ti Ti Ti Ti Ti Ti Ti Ti Ti Ti Ti Ta Ta Ta Ta Ta Ta Ta Ta Ta Ta Ta Ta Ta Ta Ta Ta Ta Ta Ta Ta Ta Ta Ta Ta Ta Ta Ta Ta Ta Ta Ta Ta Ta Ta Ta Ta Ta Ta Ta Ta Ta Ta Ta Ta Ta Si Si Si Si Si Si Si Si Si Si Si Si Si Si Si Si Si Si Si Si Si Si Si Si Si Si Si Si Si Si Si Si Si Si Si Si Si Si Si Si Si Si Si Si Si Si Si Si Si Si Si Si Si Si Si Si Si Si S", "lowest_form_A": [[-0.28, 0.28, 21.6], [-2.76, 4.61, 21.6], [-5.12, 8.64, 21.68], [2.04, 4.51, 21.45], [-0.44, 8.49, 21.57], [-2.7, 12.93, 21.56], [0.56, 1.54, 19.22], [-5.24, 11.35, 19.42], [-3.63, 8.83, 19.3], [-2.12, 6.43, 19.22], [-0.77, 4.05, 19.29], [4.84, 4.96, 19.28], [-1.02, 14.98, 19.21], [0.49, 12.58, 19.29], [2.1, 10.06, 19.42], [3.51, 7.47, 19.22], [-3.79, 14.38, 19.24], [-2.35, 11.87, 19.16], [-0.79, 9.54, 19.17], [0.66, 7.02, 19.24], [2.04, 4.51, 18.84], [-0.08, 14.17, 21.45], [-5.1, 11.43, 21.92], [4.36, 6.06, 21.52], [-0.28, 2.97, 21.53], [1.97, 9.99, 21.92], [-3.04, 7.26, 21.47], [2.06, 1.67, 21.46], [4.44, 3.23, 21.32], [-0.37, 5.79, 21.33], [2.01, 7.35, 21.45], [-2.85, 10.27, 21.32], [-0.29, 11.15, 21.32], [-0.88, 15.01, 1.32], [3.89, 6.75, 1.39], [1.43, 10.88, 1.53], [1.57, 2.56, 1.4], [-0.86, 6.71, 1.33], [-3.16, 10.84, 1.54], [-5.6, 10.85, 3.63], [-0.83, 2.58, 3.55], [-3.22, 6.72, 3.63], [3.93, 2.61, 3.52], [1.52, 6.7, 3.48], [-0.86, 10.87, 3.55], [0.32, 12.94, 5.7], [5.08, 4.66, 5.63], [2.72, 8.8, 5.72], [-4.45, 12.89, 5.74], [0.34, 4.61, 5.64], [-1.99, 8.78, 5.78], [-4.3, 8.81, 7.97], [0.36, 0.5, 7.89], [-2.13, 4.61, 7.98], [-2.03, 12.95, 7.88], [2.53, 4.68, 7.78], [0.42, 8.85, 7.76], [1.65, 10.99, 9.96], [-0.96, 15.02, 9.88], [3.81, 6.51, 9.95], [-2.94, 11.12, 10.01], [1.39, 2.25, 9.96], [0.68, 7.02, 9.83], [-1.66, 13.4, 12.22], [-0.2, 10.99, 12.21], [1.31, 8.6, 12.15], [2.72, 6.13, 12.45], [4.15, 3.57, 12.06], [-4.46, 12.88, 12.24], [-3.06, 10.3, 12.5], [-1.48, 7.92, 12.18], [-0.11, 5.52, 12.24], [1.32, 3.08, 12.47], [-5.97, 9.83, 12.01], [-4.36, 7.35, 12.43], [-2.95, 4.89, 12.15], [-1.5, 2.42, 12.28], [-7.26, 12.36, 12.24], [-0.91, 14.95, 14.55], [0.54, 12.5, 14.55], [1.98, 10.01, 14.62], [3.5, 7.61, 14.61], [4.88, 5.04, 14.56], [-3.74, 14.4, 14.54], [-2.31, 11.96, 14.61], [-0.86, 9.47, 14.58], [0.6, 7.04, 14.56], [2.06, 4.52, 14.61], [-5.19, 11.34, 14.57], [-3.73, 8.89, 14.66], [-2.23, 6.44, 14.56], [-0.81, 3.98, 14.6], [0.6, 1.41, 14.62], [-7.31, 12.33, 16.88], [-5.87, 9.87, 16.94], [-4.42, 7.39, 16.97], [-2.92, 4.94, 16.9], [-1.51, 2.43, 16.91], [4.18, 3.51, 16.86], [-1.62, 13.45, 16.86], [-0.14, 11.01, 16.9], [1.33, 8.57, 16.91], [2.79, 6.09, 16.85], [-4.48, 12.84, 16.91], [-3.03, 10.41, 16.91], [-1.52, 7.95, 16.89], [-0.11, 5.5, 16.88], [1.3, 2.93, 16.86], [1.46, 13.6, 1.48], [-5.63, 12.26, 1.53], [6.24, 5.35, 1.38], [-0.78, 3.96, 1.38], [3.9, 9.46, 1.52], [-3.2, 8.12, 1.5], [-3.27, 13.6, 1.39], [3.98, 3.99, 1.3], [1.49, 5.32, 1.29], [1.54, 8.12, 1.37], [-0.93, 9.45, 1.37], [-0.8, 12.27, 1.37], [1.55, 12.26, 3.62], [-3.25, 9.46, 3.67], [6.36, 3.98, 3.52], [1.53, 1.22, 3.6], [3.94, 8.1, 3.59], [-0.89, 5.33, 3.53], [-3.21, 12.28, 3.6], [-0.9, 13.61, 3.5], [1.58, 3.99, 3.5], [3.87, 5.31, 3.48], [-0.83, 8.12, 3.52], [1.49, 9.43, 3.57], [-4.42, 7.46, 5.75], [-4.36, 10.18, 5.78], [-6.87, 11.52, 5.72], [0.38, 1.9, 5.72], [-2.08, 3.25, 5.71], [-1.97, 6.03, 5.79], [-2.08, 11.52, 5.73], [-2.06, 14.26, 5.63], [2.68, 3.25, 5.66], [2.74, 6.04, 5.62], [0.33, 7.43, 5.59], [0.39, 10.22, 5.67], [2.78, 10.26, 7.81], [-1.93, 7.3, 8.01], [0.38, 14.29, 7.85], [-4.42, 11.52, 7.94], [5.05, 6.01, 7.8], [0.2, 3.24, 7.9], [-1.87, 10.22, 7.91], [0.36, 11.58, 7.85], [2.75, 1.92, 7.84], [5.17, 3.22, 7.65], [0.28, 6.08, 7.6], [2.59, 7.3, 7.81], [-1.8, 6.18, 10.22], [-5.6, 11.92, 10.1], [6.02, 5.22, 10.08], [-0.91, 3.86, 10.2], [-0.54, 9.44, 10.14], [-0.42, 12.5, 10.03], [-3.31, 13.78, 10.11], [3.96, 3.86, 9.55], [1.88, 4.74, 10.46], [2.74, 8.75, 9.8], [-4.02, 8.89, 10.51]], "top_of_the_easiest_route_A": [[-0.28, 0.28, 21.6], [-2.76, 4.61, 21.6], [-5.12, 8.64, 21.68], [2.04, 4.51, 21.45], [-0.44, 8.49, 21.57], [-2.7, 12.93, 21.56], [0.56, 1.54, 19.22], [-5.24, 11.35, 19.42], [-3.63, 8.83, 19.3], [-2.12, 6.43, 19.22], [-0.77, 4.05, 19.29], [4.84, 4.96, 19.28], [-1.02, 14.98, 19.21], [0.49, 12.58, 19.29], [2.1, 10.06, 19.42], [3.51, 7.47, 19.22], [-3.79, 14.38, 19.24], [-2.35, 11.87, 19.16], [-0.79, 9.54, 19.17], [0.66, 7.02, 19.24], [2.04, 4.51, 18.84], [-0.08, 14.17, 21.45], [-5.1, 11.43, 21.92], [4.36, 6.06, 21.52], [-0.28, 2.97, 21.53], [1.97, 9.99, 21.92], [-3.04, 7.26, 21.47], [2.06, 1.67, 21.46], [4.44, 3.23, 21.32], [-0.37, 5.79, 21.33], [2.01, 7.35, 21.45], [-2.85, 10.27, 21.32], [-0.29, 11.15, 21.32], [-0.87, 15.03, 1.31], [3.9, 6.76, 1.38], [1.43, 10.9, 1.51], [1.58, 2.59, 1.4], [-0.85, 6.72, 1.32], [-3.16, 10.85, 1.53], [-5.6, 10.87, 3.6], [-0.82, 2.61, 3.54], [-3.2, 6.73, 3.62], [3.93, 2.63, 3.51], [1.54, 6.74, 3.46], [-0.86, 10.89, 3.53], [0.31, 12.95, 5.64], [5.11, 4.7, 5.62], [2.73, 8.86, 5.61], [-4.44, 12.95, 5.71], [0.37, 4.69, 5.68], [-2.02, 8.81, 5.74], [-4.28, 8.79, 7.82], [0.36, 0.55, 7.87], [-2.03, 4.67, 7.96], [-2.06, 12.96, 7.86], [2.6, 4.72, 7.77], [0.44, 8.82, 7.84], [1.51, 10.94, 9.9], [-0.92, 14.98, 9.86], [3.75, 6.67, 9.89], [-3.12, 11.12, 9.97], [1.42, 2.33, 9.97], [-0.55, 6.62, 9.91], [-1.64, 13.4, 12.29], [-0.22, 10.91, 12.25], [1.21, 8.49, 12.17], [2.76, 6.15, 12.48], [4.18, 3.48, 12.1], [-4.44, 12.85, 12.26], [-3.02, 10.28, 12.48], [-1.59, 7.8, 12.24], [-0.1, 5.44, 12.36], [1.37, 3.0, 12.54], [-5.87, 9.83, 12.09], [-4.44, 7.21, 12.41], [-2.95, 4.82, 12.11], [-1.45, 2.43, 12.28], [-7.27, 12.34, 12.28], [-0.9, 14.93, 14.58], [0.54, 12.45, 14.59], [1.95, 9.96, 14.64], [3.5, 7.58, 14.62], [4.9, 5.03, 14.57], [-3.72, 14.38, 14.58], [-2.31, 11.92, 14.65], [-0.87, 9.43, 14.62], [0.6, 7.02, 14.58], [2.07, 4.5, 14.64], [-5.18, 11.31, 14.6], [-3.75, 8.84, 14.68], [-2.26, 6.38, 14.59], [-0.81, 3.94, 14.62], [0.6, 1.39, 14.65], [-7.31, 12.32, 16.89], [-5.86, 9.85, 16.95], [-4.43, 7.37, 16.97], [-2.93, 4.92, 16.91], [-1.51, 2.43, 16.92], [4.18, 3.51, 16.87], [-1.62, 13.44, 16.88], [-0.14, 10.99, 16.92], [1.32, 8.55, 16.92], [2.8, 6.08, 16.86], [-4.47, 12.83, 16.93], [-3.04, 10.39, 16.92], [-1.54, 7.93, 16.9], [-0.1, 5.49, 16.89], [1.31, 2.91, 16.87], [1.47, 13.61, 1.47], [-5.63, 12.28, 1.52], [6.25, 5.37, 1.37], [-0.76, 3.98, 1.38], [3.92, 9.48, 1.52], [-3.2, 8.14, 1.49], [-3.27, 13.62, 1.38], [3.99, 4.0, 1.3], [1.5, 5.33, 1.29], [1.54, 8.14, 1.36], [-0.93, 9.46, 1.36], [-0.8, 12.29, 1.35], [1.57, 12.27, 3.59], [-3.25, 9.47, 3.63], [6.34, 4.0, 3.49], [1.52, 1.24, 3.59], [3.96, 8.11, 3.56], [-0.86, 5.34, 3.52], [-3.2, 12.3, 3.59], [-0.9, 13.64, 3.48], [1.59, 4.03, 3.52], [3.89, 5.33, 3.48], [-0.8, 8.13, 3.53], [1.48, 9.46, 3.53], [-4.43, 7.43, 5.71], [-4.38, 10.21, 5.73], [-6.86, 11.62, 5.64], [0.4, 1.97, 5.72], [-2.03, 3.31, 5.7], [-1.9, 6.07, 5.76], [-2.09, 11.54, 5.72], [-2.04, 14.3, 5.62], [2.7, 3.27, 5.67], [2.71, 6.05, 5.58], [0.32, 7.42, 5.61], [0.38, 10.2, 5.67], [2.73, 10.19, 7.81], [-1.86, 7.36, 7.84], [0.27, 14.39, 7.66], [-4.46, 11.56, 7.86], [5.16, 6.04, 7.82], [0.24, 3.33, 7.9], [-1.91, 10.18, 7.94], [0.32, 11.58, 7.77], [2.75, 1.94, 7.85], [5.12, 3.26, 7.66], [3.02, 7.45, 7.52], [-3.06, 6.49, 9.98], [-3.72, 8.74, 10.5], [-5.78, 9.53, 9.58], [-5.66, 12.04, 10.12], [6.04, 5.23, 10.08], [-0.93, 3.98, 10.23], [-0.74, 9.35, 10.2], [-0.69, 12.31, 10.07], [-3.27, 13.78, 10.13], [3.94, 3.89, 9.6], [1.87, 4.74, 10.58], [1.48, 6.74, 8.84]]}, "run_times": ["search for forms and paths on the learned potential PET-MAD, 2 runs (167 atoms): 70 to 2,878 s each on 16 vCPUs (AMD EPYC 9755, Intel Xeon).", "r²SCAN relaxations of forms, paths and saddles in the DFT code, 16 runs (167 atoms): 11 to 258 s each on one H100.", "force constants on the learned potential PET-MAD, from which DFT's optimiser starts, 11 runs (167 atoms): 57 to 611 s each on 8 vCPUs (AMD EPYC, AMD EPYC 9755, Intel Xeon).", "search for forms and paths on the learned potential PET-MAD, 17 runs (95 to 167 atoms): 2 to 1,134 s each on 8 vCPUs (AMD EPYC, AMD EPYC 9755, Intel Xeon).", "r²SCAN single point, with a search for lower electronic states, in the DFT code, 4 runs (167 atoms): 46 to 52 s each on one H100.", "PBEsol stresses of the perfect crystal, for its lattice, in the DFT code (6 atoms): 76 s on 16 vCPUs (AMD EPYC).", "PBEsol single point, with a search for lower electronic states, in the DFT code, 2 runs (167 atoms): 22 to 37 s each on one H100.", "RPBE stresses of the perfect crystal, for its lattice, in the DFT code (6 atoms): 59 s on 16 vCPUs (AMD EPYC).", "RPBE single point, with a search for lower electronic states, in the DFT code, 2 runs (167 atoms): 23 s each on one H100.", "r²SCAN single point, with a search for lower electronic states, in the DFT code (168 atoms): 42 s on one H200.", "PBEsol single point, with a search for lower electronic states, in the DFT code (168 atoms): 21 s on one H200.", "RPBE single point, with a search for lower electronic states, in the DFT code (168 atoms): 23 s on one H200.", "r²SCAN relaxations of forms, paths and saddles in the DFT code, 12 runs (95 atoms): 122 to 405 s each on 8 vCPUs (AMD EPYC, Intel Xeon).", "r²SCAN single point, with a search for lower electronic states, in the DFT code, 8 runs (95 to 96 atoms): 278 to 854 s each on 8 vCPUs (AMD EPYC, AMD EPYC 9755, Intel Xeon).", "PBEsol single point, with a search for lower electronic states, in the DFT code, 4 runs (95 to 96 atoms): 115 to 450 s each on 8 vCPUs (AMD EPYC, Intel Xeon).", "RPBE single point, with a search for lower electronic states, in the DFT code, 4 runs (95 to 96 atoms): 99 to 253 s each on 8 vCPUs (AMD EPYC, Intel Xeon)."]}